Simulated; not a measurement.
{"property": "local vibrational modes of a defect", "host": "zinc-blende CdTe", "formula": "CdTe", "defect": "P on a site of Te paired with P on a site of Te", "symbol": "P_Te–P_Te", "charge": "+2", "space_group_of_the_host": "F-43m", "series": ["Local modes of P on a site of Te paired with another defect, in zinc-blende CdTe", "Local modes of P_Te–P_Te in zinc-blende CdTe, by charge", "Local modes of P_Te–P_Te(+2) across hosts"], "method": "Every value is calculated by DFT, and not measured, in the plane-wave PAW program VASP 6.6.1, and is in the meta-GGA r²SCAN unless it's under another method's name. The cell has 64 sites, on the lattice of r²SCAN in our DFT code, with a shifted 2×2×2 k-mesh, a cutoff of 500 eV and the PAW files Cd_GW, P_GW and Te_GW. Its charge has a uniform background, and its forces no correction for that. Each run began with a rough one in PBEsol, from neutral atoms, whose mismatch in charge can set off a BRMIX warning there. The form and spin that it starts from were the lowest at this charge in HSE06, in a search of many sites, shapes and spins in our DFT code, on an earlier build, in which this charge is stable for some Fermi levels. That leaves out states whose carrier spreads into the host's bands. Such a search misses a lower form in about 4% of cases. r²SCAN relaxed that start, and moved each light atom (P#2 and P#1) by ±0.02 Å along three axes. The other force constants began as the perfect supercell's in r²SCAN, with guessed springs for new bonds. Those that a local mode needs were then calculated, by further moves along it, until at least 95% of it lay along calculated moves. That analysis is by our own code. To compare methods, r²SCAN, the screened hybrid HSE06 and the GGAs PBEsol and RPBE were each set to relax the defect in a cell of 64 sites with one k-point, and to move it there along the highest of those modes, up to three (only the highest of a degenerate set), allowing for a small change in their shape. All keep that one lattice. Each method's own would change its values. There is no dispersion term, spin–orbit coupling, temperature or zero-point expansion of the lattice.", "lab_check": "For modes of heavier atoms, r²SCAN passed a check against 45 measured lines in semiconductors, with none in an oxide. It found no mode for one. Its harmonic values of the rest were 2.0% off on average and 9% at worst, and its changes between defects in one host were 8% off, with the right sign in 269 of the 270 that were over 3%. HSE06 was about 2% off, and PBEsol and RPBE 3 to 4% too low. Over both H and heavier atoms, 45 isotope shifts were 4.6% off. Most of the measured lines were read in abstracts, reviews and tables, and no mode in a gap of the host's bands was among them.", "known_error": "No larger cell was tried in this host. In silicon, a cell of this size with this k-mesh mostly gave wavenumbers up to 3% lower than one of 216 sites, and another structure for H beside Pt or Ag. Harder PAW files at 950 eV changed 115 defects' modes by 0.5% on average and 7% at most. Moving every atom changed three defects' by at most 0.2%. A mode near a band's edge can count as local in one cell and not in another, and one can be missed if it's weakly localised, above all in a gap, or if it lies mostly on a displaced neighbour. Under 1,000 cm⁻¹ HSE06's values, which come from its forces, are now and then rough. ", "definitions": "A local mode here lies outside the perfect crystal's phonon bands (over 1% above their top, or in a gap and 2.5% clear of them), and has at least 30% of its kinetic energy on the light atoms and their neighbours. The defect's other atoms may have modes of their own, which are given apart, and only where they were calculated and lie over 2% above the bands. The point group is that of the atoms within about 3 Å of the defect, to 0.05 Å. Modes that it makes degenerate are given as one, at their mean, since the cell's shape and its k-points can split them, and can lower the point group too. Wavenumbers are harmonic unless they're called anharmonic, and are for each element's commonest isotope. Whether a mode shows in infrared absorption or Raman scattering isn't calculated. A light atom's force constants and own wavenumbers are with every other atom held, along its three principal axes, and aren't lines of a spectrum. Its quartiles are those of the wavenumbers among which its kinetic energy along that axis is shared once all atoms move. Inside the host's bands these are rough, since they rest mostly on the perfect crystal's force constants, and are no sharp lines. A small v is a vacancy.", "notes": ["In the search this charge was not stable in r²SCAN, so it may not occur in equilibrium."], "structure_in_r²SCAN": {"shape": "One P lies between the sites, with 1 P at 2.21 Å and 3 Cd at 2.51 to 2.60 Å. One P lies between the sites, with 1 P at 2.21 Å, 2 Cd at 2.55 to 2.73 Å and 1 Te at 2.59 Å. A 4-fold site of Te is empty, 3.44 Å from the P and 2.10 Å from the P. A 4-fold site of Te is empty, 1.35 Å from the P and 3.56 Å from the P. The two empty sites are 4.64 Å apart. Those two atoms are 2.21 Å apart.", "point_group": "C1", "atoms_Å": {"P#1": "0.000 0.000 0.000", "P#2": "-0.938 -1.151 1.636", "Cd#3": "2.407 -0.586 0.414", "Cd#4": "-0.786 -0.737 4.145", "Te#5": "-2.898 0.488 2.058", "Cd#6": "-1.033 2.297 0.638", "Cd#7": "-1.086 -0.862 -2.201", "Cd#8": "-1.546 -3.645 0.707", "Cd#9": "2.562 -4.575 4.326", "Cd#10": "2.532 2.833 -2.975", "Te#11": "-3.162 -2.540 -1.263", "Te#12": "0.635 0.986 5.715"}, "largest_force_left_eV/Å": 0.008}, "electrons_in_r²SCAN": {"net_spin_μB": 0, "least_gap_within_one_spin_at_the_k_point_eV": 1.45, "energies_of_other_net_spins_above_it_unrelaxed_with_64_sites_and_one_k_point_eV": {"2 μB": 1.33}}, "top_of_the_host's_phonon_bands_in_r²SCAN": "158 cm⁻¹, from the force constants of a perfect cell of 216 sites. Those lack the long-range field of the longest longitudinal optical waves, which may lie higher, or in a gap. Without that field a gap among the optical bands can also close, and a mode in it then isn't listed.", "local_modes": [{"r²SCAN_wavenumber_cm⁻¹": 425, "degeneracy": 1, "lies": "168% above the host's phonon bands", "motion": "It's shared by P#1 and P#2.", "shares_of_its_kinetic_energy": {"P#2": 0.56, "P#1": 0.44}, "moves_for_a_longest_of_1": {"P#1": "0.37 0.42 -0.69", "P#2": "-0.32 -0.48 0.82", "Cd#4": "-0.01 -0.01 -0.05"}, "changes_of_bonds_with_those_moves": {"P#1–P#2": 1.88, "P#2–Cd#4": -0.76, "P#2–Cd#8": -0.24, "P#1–Cd#3": -0.15, "P#1–Cd#7": -0.29}, "direction_of_P#2's_move": "21° from a ⟨111⟩ direction", "by_method_with_64_sites_and_one_k_point_cm⁻¹": {"r²SCAN": 427, "HSE06": 438, "PBEsol": 419, "RPBE": 425}, "methods'_range_as_%_of_their_mean": 4.3}, {"r²SCAN_wavenumber_cm⁻¹": 324, "degeneracy": 1, "lies": "105% above the host's phonon bands", "motion": "It mainly stretches Cd#3–P#1.", "shares_of_its_kinetic_energy": {"P#1": 0.83, "P#2": 0.07, "Cd#3": 0.07}, "moves_for_a_longest_of_1": {"P#1": "-0.95 0.25 -0.20", "P#2": "0.19 0.04 0.23", "Cd#3": "0.14 -0.04 0.03", "Cd#6": "0.02 -0.05 -0.01"}, "changes_of_bonds_with_those_moves": {"P#2–Cd#4": -0.29, "P#2–Cd#8": 0.17, "P#1–Cd#3": 1.15, "P#1–Cd#6": -0.6, "P#1–Cd#7": -0.53}, "direction_of_P#1's_move": "18° from a ⟨100⟩ direction", "by_method_with_64_sites_and_one_k_point_cm⁻¹": {"r²SCAN": 325, "HSE06": 336, "PBEsol": 314, "RPBE": 323}, "methods'_range_as_%_of_their_mean": 6.6}, {"r²SCAN_wavenumber_cm⁻¹": 308, "degeneracy": 1, "lies": "95% above the host's phonon bands", "motion": "It's shared by P#1 and P#2.", "shares_of_its_kinetic_energy": {"P#2": 0.65, "P#1": 0.28, "Cd#4": 0.04}, "moves_for_a_longest_of_1": {"P#1": "0.07 -0.62 -0.20", "P#2": "0.07 0.80 0.59", "Cd#4": "-0.02 -0.03 -0.11", "Te#5": "0.04 -0.05 0.00", "Cd#6": "-0.03 0.05 0.02", "Cd#8": "-0.01 -0.06 -0.02"}, "changes_of_bonds_with_those_moves": {"P#1–P#2": -0.16, "P#2–Cd#4": -0.84, "P#2–Te#5": -0.62, "P#2–Cd#8": 1.01, "P#1–Cd#3": -0.21, "P#1–Cd#6": 0.69, "P#1–Cd#7": -0.38}, "direction_of_P#2's_move": "9° from a ⟨110⟩ direction", "by_method_with_64_sites_and_one_k_point_cm⁻¹": {"r²SCAN": 314, "HSE06": 321, "PBEsol": 307, "RPBE": 310}, "methods'_range_as_%_of_their_mean": 4.5}, {"r²SCAN_wavenumber_cm⁻¹": 261, "degeneracy": 1, "lies": "65% above the host's phonon bands", "motion": "It's shared by P#1 and P#2.", "shares_of_its_kinetic_energy": {"P#1": 0.67, "P#2": 0.19, "Cd#7": 0.05, "Cd#6": 0.04, "Cd#4": 0.03}, "moves_for_a_longest_of_1": {"P#1": "0.13 0.66 0.74", "P#2": "-0.04 0.35 0.40", "Cd#4": "-0.03 -0.02 -0.10", "Te#5": "0.07 -0.03 -0.01", "Cd#6": "0.03 -0.12 -0.02", "Cd#7": "-0.05 -0.05 -0.12"}, "changes_of_bonds_with_those_moves": {"P#2–Cd#4": -0.55, "P#2–Te#5": -0.39, "P#2–Cd#8": 0.48, "P#1–Cd#3": -0.12, "P#1–Cd#6": -0.83, "P#1–Cd#7": 1.04}, "direction_of_P#1's_move": "8° from a ⟨110⟩ direction"}, {"r²SCAN_wavenumber_cm⁻¹": 249, "degeneracy": 1, "lies": "57% above the host's phonon bands", "shares_of_its_kinetic_energy": {"P#2": 0.8, "Te#5": 0.11, "P#1": 0.05, "Cd#4": 0.02}, "moves_for_a_longest_of_1": {"P#1": "0.12 -0.13 0.18", "P#2": "0.89 -0.35 0.28", "Cd#3": "-0.06 0.01 -0.01", "Cd#4": "0.00 -0.03 -0.08", "Te#5": "-0.15 0.09 0.00"}, "changes_of_bonds_with_those_moves": {"P#1–P#2": -0.14, "P#2–Cd#4": -0.36, "P#2–Te#5": 1.03, "P#1–Cd#3": -0.24, "P#1–Cd#6": 0.14, "P#1–Cd#7": 0.17}, "direction_of_P#2's_move": "27° from a ⟨100⟩ direction"}, {"r²SCAN_wavenumber_cm⁻¹": 178, "degeneracy": 1, "lies": "13% above the host's phonon bands", "shares_of_its_kinetic_energy": {"P#1": 0.21, "P#2": 0.2, "Cd#4": 0.19, "Te#12": 0.11, "Te#11": 0.07, "Cd#8": 0.06, "Cd#6": 0.05, "Te#5": 0.02}, "moves_for_a_longest_of_1": {"P#1": "0.31 0.68 -0.67", "P#2": "0.59 0.73 -0.29", "Cd#3": "-0.15 -0.01 0.03", "Cd#4": "0.24 0.23 0.37", "Te#5": "-0.15 0.02 0.02", "Cd#6": "0.07 -0.25 0.00", "Cd#7": "0.08 0.05 0.09", "Cd#8": "0.00 -0.27 0.09", "Cd#9": "0.00 0.04 0.04", "Te#11": "-0.18 -0.10 -0.18", "Te#12": "-0.18 -0.23 -0.20"}, "changes_of_bonds_with_those_moves": {"P#1–P#2": 0.13, "P#2–Cd#4": 0.54, "P#2–Te#5": 0.16, "P#2–Cd#8": 0.92, "P#1–Cd#3": -0.16, "P#1–Cd#6": -0.56, "P#1–Cd#7": -0.34}, "direction_of_P#1's_move": "17° from a ⟨111⟩ direction"}, {"r²SCAN_wavenumber_cm⁻¹": 164, "degeneracy": 1, "lies": "4% above the host's phonon bands, but so near them that the longest longitudinal optical waves, which the cell lacks, may reach it", "shares_of_its_kinetic_energy": {"Te#12": 0.2, "Cd#4": 0.19, "Cd#6": 0.09, "P#1": 0.07, "P#2": 0.07, "Cd#3": 0.06, "Cd#7": 0.05}, "moves_for_a_longest_of_1": {"P#1": "-0.21 -0.58 0.79", "P#2": "-0.34 -0.52 0.78", "Cd#3": "0.49 -0.06 0.01", "Cd#4": "0.49 0.61 0.35", "Te#5": "0.10 -0.03 -0.04", "Cd#6": "-0.09 0.58 0.03", "Cd#7": "-0.09 -0.05 -0.43", "Cd#8": "0.10 -0.11 0.10", "Cd#9": "0.07 0.07 0.01", "Cd#10": "0.02 -0.03 -0.03", "Te#11": "-0.06 -0.02 -0.18", "Te#12": "-0.37 -0.58 -0.44"}, "changes_of_bonds_with_those_moves": {"P#2–Cd#4": -0.19, "P#2–Te#5": -0.16, "P#2–Cd#8": -0.25, "P#1–Cd#3": 0.42, "P#1–Cd#6": 0.79, "P#1–Cd#7": 0.81}}], "modes_above_the_bands_on_the_defect's_other_atoms": [{"r²SCAN_wavenumber_cm⁻¹": 173, "atom_with_the_largest_share": "Cd (23%), 4.8 Å from the nearest light atom, with Te at 2.76 Å, Te at 2.76 Å and Te at 2.76 Å"}, {"r²SCAN_wavenumber_cm⁻¹": 171, "atom_with_the_largest_share": "Cd (24%), 5.6 Å from the nearest light atom, with Te at 2.75 Å, Te at 2.76 Å and Te at 2.76 Å"}, {"r²SCAN_wavenumber_cm⁻¹": 166, "atom_with_the_largest_share": "Te (34%), 3.9 Å from the nearest light atom, with Cd at 2.78 Å, Cd at 2.79 Å, Cd at 2.81 Å and Cd at 2.83 Å"}], "light_atoms_in_r²SCAN": [{"atom": "P#2", "neighbours_Å": {"P#1": 2.209, "Cd#4": 2.547, "Te#5": 2.59, "Cd#8": 2.731}, "principal_axes": [{"axis": "-0.21 -0.34 0.92", "force_constant_eV/Å²": 13.0, "own_wavenumber_cm⁻¹": 337, "quartiles_cm⁻¹": [180, 420, 420]}, {"axis": "0.14 0.92 0.37", "force_constant_eV/Å²": 8.78, "own_wavenumber_cm⁻¹": 278, "quartiles_cm⁻¹": [260, 310, 310]}, {"axis": "0.97 -0.20 0.15", "force_constant_eV/Å²": 6.12, "own_wavenumber_cm⁻¹": 232, "quartiles_cm⁻¹": [250, 250, 250]}]}, {"atom": "P#1", "neighbours_Å": {"P#2": 2.209, "Cd#3": 2.511, "Cd#6": 2.599, "Cd#7": 2.601}, "principal_axes": [{"axis": "-0.86 -0.12 0.49", "force_constant_eV/Å²": 11.4, "own_wavenumber_cm⁻¹": 317, "quartiles_cm⁻¹": [180, 320, 420]}, {"axis": "0.47 -0.54 0.70", "force_constant_eV/Å²": 10.0, "own_wavenumber_cm⁻¹": 296, "quartiles_cm⁻¹": [180, 320, 320]}, {"axis": "-0.18 -0.84 -0.52", "force_constant_eV/Å²": 7.58, "own_wavenumber_cm⁻¹": 258, "quartiles_cm⁻¹": [260, 260, 260]}]}], "bonds_by_method_with_64_sites_and_one_k_point_Å": {"P#1–P#2": {"r²SCAN": 2.209, "HSE06": 2.211, "PBEsol": 2.218, "RPBE": 2.217}}, "host_crystal": {"primitive_cell_Å": ["3.2787 -3.2787 0.0000", "-3.2787 0.0000 -3.2787", "3.2787 3.2787 0.0000"], "supercell_matrices": {"64 sites": [[-2, -4, -2], [-2, 0, 2], [-2, 0, -2]]}}, "run_times": ["r²SCAN relaxation, force constants and local modes, in VASP, in the small cell, on a 2×2×2 k-mesh (64 atoms): 18,129 s on 32 vCPUs (AMD EPYC).", "r²SCAN relaxation and displacements, in VASP, in the small cell (64 atoms): 1,135 s on 32 vCPUs (Intel Xeon).", "HSE06 relaxation and displacements, in VASP, in the small cell (64 atoms): 8,085 s on 32 vCPUs (Intel Xeon).", "PBEsol relaxation and displacements, in VASP, in the small cell (64 atoms): 657 s on 32 vCPUs (Intel Xeon).", "RPBE relaxation and displacements, in VASP, in the small cell (64 atoms): 923 s on 32 vCPUs (AMD EPYC).", "r²SCAN single point at another spin, in VASP, in the small cell (64 atoms): 190 s on 32 vCPUs (Intel Xeon)."]}